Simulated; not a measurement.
{"property": "ideal shear strength", "host": "V2AlC", "host_structure": "MAX-phase", "load": "shear on (0 0 0 1) along [2 -1 -1 0]", "series": ["Ideal strengths of MAX-phase V2AlC", "The ideal strength of MAX-phase crystals in shear on (0 0 0 1) along [2 -1 -1 0]"], "definition": "The crystal's (0 0 0 1) planes, whose normal is z, are sheared evenly towards [2 -1 -1 0], which is x, with its atoms and the other five stresses relaxed. The ideal strength is the first peak of the true stress against the engineering strain, along a path that keeps the cell's periodicity and the symmetry that the load leaves. It is an upper bound for a crystal with no defects, and real ones usually fail far below it.", "method": "r²SCAN, PBEsol and RPBE each relaxed the crystal and followed its own path, in VASP 6.6.1 (a patched build), in a cell of 8 atoms with 1,500 k-points and Methfessel–Paxton smearing of 0.2 eV. All values are from plane waves to 600 eV and the PAW datasets V_sv_GW, Al and C_GW_new. Stresses were corrected for the basis's Pulay stress. An optimiser of ours relaxed whatever the load's symmetry leaves free, until what was left should change the stress by about 1% or 0.02 GPa, though a point, even the peak, can be some 6% high where the crystal is about to give way. The highest point was then nudged, within that symmetry, and relaxed again more tightly. A fall of under 2% or 0.12 GPa isn't counted as a peak. The peak is the highest calculated point, so its strain can be off by half a step, and its stress can be about 2% low. The runs had no spin, and at the highest stress a start from parallel moments found no lower state. r²SCAN's path was tested near its highest stress, and further back if it was unstable there. The test took the phonons by finite displacements (Phonopy), at the 3 wavevectors of a supercell of 24 atoms with 192 k-points, and long waves in every direction from the elastic constants under that stress. It misses instabilities at other wavevectors, and any that has healed by that strain. Wavevectors are in the conventional cell's reciprocal vectors. There is no spin–orbit coupling, zero-point motion or temperature.", "known_errors": "On the cases calculated so far, the main method missed its check against published measurements, most of them taken from abstracts or at second hand: a crystal's lowest limit in shear differed from the stress at an indenter's first pop-in by 38% (1.9 GPa) at the median of 22 crystals, and was the higher in 12, and the order was right in 83% of the pairs whose measurements differ by over 30%. In a sample of cases, a finer k-mesh with less smearing moved most peaks by under 1%, but several metals' by up to 7%. Where a curve pauses, the mesh can also decide whether that pause counts as the first peak, and so change the value severalfold. Single points in a second code, our DFT code, on the same structures gave most peak stresses within 2%, and all over 1 GPa within 6%. A metal's first slope is less certain than its peak. ", "peak_stress_GPa": {"r2SCAN": 16.0, "PBEsol": 15.4, "RPBE": 13.8}, "agreement": "The methods span 2.2 GPa, or 15% of their mean size.", "strain_at_the_peak_percent": {"r2SCAN": 14.0, "PBEsol": 14.0, "RPBE": 14.0}, "how_the_path_ends": {"r2SCAN, PBEsol and RPBE": "The stress passes through a smooth peak."}, "earlier_instability": "In r²SCAN no tested phonon or long wave is clearly unstable at a strain of 12.2%, where the stress is 96% of its highest.", "peak_stress_over_modulus_under_this_load_r2SCAN": 0.1, "unstrained_crystal": {"space_group": "P6_3/mmc (194)", "conventional_cell_to_which_the_indices_refer": {"r2SCAN": {"a_ang": 2.885, "c_ang": 13.115, "gamma": 120.0}, "PBEsol": {"a_ang": 2.879, "c_ang": 13.03, "gamma": 120.0}, "RPBE": {"a_ang": 2.922, "c_ang": 13.225, "gamma": 120.0}}, "modulus_under_this_load_from_the_elastic_constants_r2SCAN_GPa": 160, "the_same_from_a_parabola_through_the_path's_first_three_points_r2SCAN_GPa": 162, "structure_r2SCAN": {"cell_ang": [[2.885, 0.0, 0.0], [-1.442, 2.498, 0.0], [0.0, 0.0, 13.115]], "atoms_ang": ["V 0.000 1.665 7.682", "V 1.442 0.833 1.125", "V 1.442 0.833 5.433", "V 0.000 1.665 11.990", "Al 0.000 1.665 3.279", "Al 1.442 0.833 9.836", "C 0.000 0.000 0.000", "C 0.000 0.000 6.557"]}}, "path_r2SCAN": {"columns": ["strain_percent", "stress_GPa", "energy_meV_per_atom", "volume_change_percent", "strain_along_z_percent", "the_V–Al_bond_that_stretches_most_ang"], "rows": ["0.0 | 0.0 | 0.0 | 0.0 | 0.0 | 2.723", "1.4 | 2.24 | 1.1 | 0.0 | 0.0 | 2.743", "3.5 | 5.49 | 7.2 | 0.1 | 0.2 | 2.779", "7.0 | 10.4 | 27.9 | 0.4 | 0.6 | 2.847", "10.5 | 14.2 | 60.0 | 0.9 | 1.3 | 2.931", "12.2 | 15.4 | 79.1 | 1.2 | 1.6 | 2.979", "14.0 | 16.0 | 99.4 | 1.6 | 2.0 | 3.032", "15.8 | 15.7 | 119.9 | 2.0 | 2.5 | 3.091", "17.5 | 13.7 | 138.7 | 2.5 | 2.9 | 3.162"]}, "tests_of_stability_r2SCAN": {"columns": ["strain_percent", "lowest_phonon", "stiffness_of_the_softest_long_wave_GPa"], "rows": ["12.2 | 1.86 THz at Γ | 52.2"]}, "path_PBEsol_strain_percent_and_stress_GPa": "0.0 0.0; 1.4 2.23; 3.5 5.49; 7.0 10.3; 10.5 13.9; 12.2 15.0; 14.0 15.4; 15.8 14.9; 17.5 12.9", "path_RPBE_strain_percent_and_stress_GPa": "0.0 0.0; 1.4 2.0; 3.5 4.92; 7.0 9.28; 10.5 12.5; 12.2 13.4; 14.0 13.8; 14.9 13.7; 15.8 13.2; 17.5 11.6", "at_the_highest_stress_r2SCAN": {"space_group": "C2/c (15)", "stresses_xx_yy_zz_yz_xz_xy_GPa_tension_positive": [0.0, 0.0, 0.0, 0.0, 16.0, 0.0], "bonds_in_the_cell_with_their_lengths_unstrained_and_here_ang": ["4 V–Al: 2.72 to 3.03", "4 V–C: 2.01 to 2.05", "4 V–Al: 2.72 to 2.73", "4 V–C: 2.01 to 2.01", "4 Al–Al: 2.88 to 2.88", "2 Al–Al: 2.88 to 2.87", "4 V–C: 2.01 to 1.97", "4 V–Al: 2.72 to 2.63"], "structure": {"cell_ang": [[2.868, 0.0, 0.0], [-1.434, 2.501, 0.0], [1.836, 0.0, 13.383]], "atoms_ang": ["V 0.979 1.663 7.820", "V 1.495 0.838 1.128", "V 2.291 0.838 5.563", "V 1.775 1.663 12.255", "Al 0.459 1.797 3.346", "Al 2.811 0.704 10.037", "C 0.000 0.000 0.000", "C 0.918 0.000 6.692"]}}, "run_times": ["r²SCAN relaxation of the crystal, in VASP (8 atoms): 649 s on 32 vCPUs (AMD EPYC).", "r²SCAN relaxations along the path, in VASP, 3 runs (8 atoms): 760 to 1,395 s each on 32 vCPUs (AMD EPYC, Intel Xeon).", "r²SCAN single point at the peak, and a trial of moments, in VASP (8 atoms): 1,210 s on 32 vCPUs (AMD EPYC).", "r²SCAN phonons and stiffness of the unstrained crystal, in VASP (32 atoms): 9,220 s on 32 vCPUs (AMD EPYC).", "r²SCAN phonons and stiffness of the strained crystal, in VASP (24 atoms): 17,530 s on 32 vCPUs (AMD EPYC).", "PBEsol relaxation of the crystal, in VASP (8 atoms): 144 s on 32 vCPUs (AMD EPYC).", "PBEsol relaxations along the path, in VASP, 2 runs (8 atoms): 496 to 1,257 s each on 32 vCPUs (AMD EPYC).", "RPBE relaxation of the crystal, in VASP (8 atoms): 146 s on 32 vCPUs (AMD EPYC).", "RPBE relaxations along the path, in VASP, 2 runs (8 atoms): 830 to 1,309 s each on 32 vCPUs (AMD EPYC)."]}